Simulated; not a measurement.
{"material": "amorphous Sr₄₉Si₃₅La₁₀Y₆ oxynitride with 28% N", "family": "silicate, aluminate and oxynitride glasses", "design": {"Al": 0, "Mg": 0, "Sr": 49, "La": 10, "Y": 6, "Sc": 0, "Ta": 0, "Ti": 0, "nitrogen": 28}, "nominal_atomic_percent": {"Sr": 21.73, "Si": 15.53, "La": 4.44, "Y": 2.66, "O": 40.06, "N": 15.58}, "method": "One small cell of this glass, which a learned potential quenched from the melt. r²SCAN in the DFT code relaxed the atoms without spin, in a cell whose volume the potential had set, and HSE06 was run on the result. A gap lies between a cell's highest filled and lowest empty levels at Γ, so tail and defect states count. The formation energy is from the elements' crystals and O₂ and N₂ molecules, with no correction. The quench is many orders of magnitude faster than any real melt's, and the glass has no hydrogen or pores, so a deposited film may be denser or lighter. This composition may crystallise, unmix or lose nitrogen when it is really melted.", "check_against_measurements": "None of these values has been checked against measurements.", "atoms_in_the_cell": {"La": 4, "N": 12, "O": 32, "Si": 12, "Sr": 17, "Y": 2}, "shows_crystalline_order": false, "formation_energy_ev_per_atom": -2.655, "r2scan_gap_ev": 2.717, "hse06_gap_ev": 3.515, "relaxation": {"converged": true, "steps": 21, "energy_change_ev": -0.38, "largest_force_left_ev_per_angstrom": 0.044}, "structure_from_the_learned_potential": {"cubic_cell_side_angstrom": 10.779, "positions_angstrom": {"La": [[10.577, 8.412, 10.592], [5.543, 10.214, 3.166], [9.881, 1.377, 1.101], [1.622, 4.936, 9.828]], "N": [[8.719, 9.209, 7.588], [10.227, 5.77, 3.443], [1.831, 2.858, 8.16], [3.99, 8.73, 9.788], [0.095, 0.711, 9.301], [7.94, 2.237, 10.168], [10.039, 3.512, 8.901], [7.545, 4.509, 8.278], [6.201, 0.002, 9.873], [7.44, 5.141, 3.267], [4.79, 5.641, 2.826], [5.786, 2.122, 4.959]], "O": [[5.331, 2.497, 0.113], [9.412, 3.458, 2.198], [3.552, 0.61, 9.561], [6.548, 7.732, 2.586], [3.331, 5.34, 0.537], [6.584, 5.863, 0.725], [3.979, 8.161, 7.031], [1.032, 2.821, 10.741], [0.318, 6.017, 0.749], [3.753, 8.752, 3.595], [3.207, 6.341, 8.717], [6.852, 6.871, 6.02], [2.058, 5.744, 2.794], [3.242, 3.428, 2.431], [0.815, 8.024, 2.228], [8.998, 9.951, 0.245], [4.332, 10.243, 1.074], [0.759, 1.079, 2.573], [1.834, 4.706, 6.138], [0.397, 9.219, 5.959], [9.961, 6.95, 6.718], [6.994, 1.067, 1.664], [2.908, 2.433, 5.612], [0.604, 8.392, 8.374], [8.855, 7.145, 9.974], [9.074, 3.602, 4.784], [7.169, 9.825, 4.723], [5.836, 7.184, 8.738], [4.272, 0.377, 6.452], [3.676, 0.795, 3.805], [4.226, 3.947, 7.332], [8.094, 1.877, 7.53]], "Si": [[6.372, 6.089, 2.335], [10.224, 8.575, 7.159], [4.542, 10.264, 10.202], [8.373, 3.079, 8.693], [6.598, 1.428, 0.097], [2.709, 3.514, 6.882], [3.413, 4.997, 2.135], [0.562, 6.393, 2.36], [4.247, 1.46, 5.197], [9.026, 4.536, 3.4], [4.242, 7.616, 8.574], [0.526, 2.338, 9.172]], "Sr": [[5.202, 1.853, 8.185], [4.789, 7.109, 4.818], [5.286, 4.862, 9.688], [1.652, 9.956, 3.851], [2.86, 1.527, 1.012], [5.785, 3.09, 2.637], [8.481, 7.66, 4.424], [1.238, 3.27, 3.777], [6.143, 9.416, 6.867], [3.391, 7.884, 1.399], [6.52, 4.334, 5.897], [8.818, 4.906, 0.24], [2.065, 10.613, 7.861], [1.839, 7.078, 6.643], [6.959, 8.37, 0.119], [8.139, 1.246, 5.172], [10.229, 4.5, 6.637]], "Y": [[8.717, 0.161, 8.973], [7.908, 6.749, 7.963]]}}, "structure_relaxed_by_dft": {"cubic_cell_side_angstrom": 10.779, "positions_angstrom": {"La": [[10.569, 8.477, 10.547], [5.605, 10.187, 3.12], [9.764, 1.307, 1.144], [1.648, 5.001, 9.758]], "N": [[8.686, 9.179, 7.591], [10.2, 5.895, 3.38], [1.252, 2.361, 7.603], [3.978, 8.797, 9.702], [10.747, 0.703, 9.63], [7.906, 2.235, 10.22], [10.026, 3.541, 9.127], [7.515, 4.467, 8.255], [6.2, 0.04, 9.881], [7.495, 5.02, 3.124], [4.83, 5.562, 2.823], [5.877, 2.162, 5.171]], "O": [[5.299, 2.514, 0.209], [9.674, 3.483, 2.217], [3.584, 0.679, 9.528], [6.571, 7.674, 2.646], [3.336, 5.437, 0.546], [6.56, 5.925, 0.686], [3.993, 8.132, 6.946], [1.469, 2.865, 10.352], [0.406, 6.089, 0.728], [3.783, 8.766, 3.583], [3.199, 6.4, 8.674], [6.903, 6.88, 5.97], [2.097, 5.846, 2.825], [3.147, 3.478, 2.386], [0.861, 8.114, 2.222], [8.929, 9.868, 0.339], [4.323, 10.253, 1.035], [0.775, 1.049, 2.575], [1.796, 4.704, 6.332], [0.211, 9.108, 5.787], [9.957, 6.872, 6.822], [6.961, 1.061, 1.703], [3.077, 2.617, 5.559], [0.618, 8.485, 8.273], [8.867, 7.142, 9.98], [9.141, 3.648, 4.766], [7.204, 9.868, 4.709], [5.829, 7.215, 8.689], [4.19, 0.39, 6.44], [3.846, 0.918, 3.761], [3.679, 3.681, 7.996], [8.284, 1.884, 7.595]], "Si": [[6.398, 6.044, 2.306], [10.176, 8.538, 7.123], [4.544, 10.311, 10.166], [8.373, 3.092, 8.79], [6.559, 1.458, 0.14], [2.482, 3.326, 6.951], [3.398, 5.042, 2.129], [0.6, 6.48, 2.34], [4.319, 1.507, 5.228], [9.117, 4.551, 3.351], [4.232, 7.653, 8.514], [0.455, 2.264, 9.137]], "Sr": [[5.264, 1.889, 8.148], [4.812, 7.081, 4.775], [5.256, 4.864, 9.715], [1.717, 9.991, 3.874], [2.865, 1.54, 0.972], [5.65, 3.023, 2.719], [8.544, 7.757, 4.431], [1.212, 3.22, 3.749], [6.161, 9.403, 6.824], [3.365, 7.947, 1.35], [6.841, 4.381, 5.714], [8.849, 4.958, 0.313], [2.06, 10.603, 7.93], [1.81, 7.065, 6.522], [6.954, 8.351, 0.118], [8.21, 1.197, 5.277], [10.245, 4.328, 6.763]], "Y": [[8.637, 0.126, 9.03], [7.902, 6.74, 7.97]]}}, "run_times": ["a learned potential's quench at 7 K/ps in LAMMPS, 4 melts to a run, 4 runs (399 to 401 atoms): 1,867 to 3,711 s each on 4 vCPUs (AMD EPYC).", "a learned potential's quench of 6 small cells in LAMMPS (79 atoms): 177 s on 4 vCPUs (AMD EPYC).", "r²SCAN relaxation, 6 runs (79 to 81 atoms): 59 to 203 s each on 16 vCPUs (Intel Xeon).", "r²SCAN single point, 6 runs (79 to 81 atoms): 9 to 22 s each on 16 vCPUs (Intel Xeon).", "HSE06 single point, 6 runs (79 to 81 atoms): 23 to 62 s each on 16 vCPUs (Intel Xeon)."]}